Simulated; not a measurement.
{"property": "nucleation of a metal on a surface: a small cluster, flat against heaped", "metal": "Pd", "atoms": 5, "substrate": "graphene", "series": ["Pd clusters on graphene, by the number of atoms", "Clusters of 5 atoms on graphene, by the metal", "Clusters of 5 Pd atoms, by the substrate"], "slab": "It's one free-standing layer. Its cell has 50 atoms.", "method": "Plane-wave PAW DFT, with a dipole correction, a 4×4 k-mesh and 0.05 eV of Gaussian smearing, from which the energies are extrapolated to none. r²SCAN+rVV10 (cutoff 450 eV) chose the structures. PBEsol (420 eV) and rev-vdW-DF2 (420 eV) relaxed those again wherever they give a value, with no wider search. Each of these has its own lattice constant. In the DFT code each final energy had a search for lower electronic states with collinear spins, which doesn't try every magnetic order. There is no spin–orbit, zero-point or thermal term, and no vibrations were calculated. The free atom is in each method's lowest state, which needn't be the real atom's.", "search": "The learned potentials PET-MAD-S v1.6.0 and PET-OMat-S v1.0.0 (with D3) and a third one relaxed 470 random, grown and altered starts, and any that split or came within 4.3 Å of its periodic image was dropped. r²SCAN+rVV10 at 450 eV on a 2×2 k-mesh shifted off Γ began to relax 22 of their low structures, and went on with 8, of which 3 had the full settings. A potential also chose some of the relaxations' steps, but every structure here ends on DFT's own forces (at most 0.06 eV/Å, or 0.08 in the other relaxed methods).", "definitions": "A cluster is heaped if an atom sits on top of others, or stands over 1.2 Å above one and clearly further from the slab, so an upright one counts. Any other is called flat, and can be tilted, puckered or even three-dimensional. Either may be a saddle. One under which a bond of the slab has parted counts apart, as reacted. Reactions, alloying and defects weren't searched for. But for their difference, the energies are of the lower of flat and heaped, and a positive binding is a gain.", "known_errors": "This method missed our own marks against measurements. In r²SCAN+rVV10, dimers' binding on metals had a median error of 47% (0.09 eV; always guessing the measured median gives 34%), too strong in 6 of 14, with the right sign in 10 of 11 changes over 0.1 eV. Lone atoms' binding, nearly all on metals, had a median error of 26% (0.53 eV; always guessing the measured median gives 15%), too strong in 21 of 26, with the right sign in 48 of 62 changes over 0.1 eV. Whether the flat cluster of six is the lower gave the observed wetting in 50 of 59 pairs, and wrongly said 'wets' in 9 and 'does not wet' in 0, while guessing that metals alone are wetted gets 50. No nitride, silica or passivated face was among these. A search of twice the effort from another seed, on 25 random pairs of this sort, ended over 0.1 eV lower for 8 of 129 structures and as much higher for 1 (by at most 1.2 eV, or 11% of that one's binding against free atoms). It found 6 forms that the first hadn't, and missed 3. With a denser mesh (and a metal one layer thicker) or a wider sheet, the binding per atom of 12 clusters of four against free atoms moved by at most 0.09 eV (2%). Heaped less flat moved by at most 0.11 eV (10% of its mean size), but for one case whose new search missed the lowest heap, by 2.0 eV.", "doubts": ["Bulk Pd is magnetic in r²SCAN+rVV10, which the real metal isn't."], "energies_eV": {"heaped less flat, for the whole cluster (positive if flat is lower)": {"r²SCAN+rVV10": -1.31, "PBEsol": -1.13, "rev-vdW-DF2": -1.2}, "binding per atom, against lone adatoms": {"r²SCAN+rVV10": 0.93, "PBEsol": 0.94, "rev-vdW-DF2": 0.86}, "binding of the last atom, against a lone adatom": {"r²SCAN+rVV10": 1.44, "PBEsol": 1.5, "rev-vdW-DF2": 1.35}, "energy per atom over the bulk metal": {"r²SCAN+rVV10": 2.0, "PBEsol": 1.97, "rev-vdW-DF2": 1.85}, "binding per atom, against free atoms": {"r²SCAN+rVV10": 2.44, "PBEsol": 2.48, "rev-vdW-DF2": 2.18}, "binding against two clusters, of 3 and 2 atoms": {"r²SCAN+rVV10": 2.55, "PBEsol": 2.49, "rev-vdW-DF2": 2.38}}, "agreement_on_the_sign": {"heaped less flat, for the whole cluster (positive if flat is lower)": "all 3 methods agree", "binding per atom, against lone adatoms": "all 3 methods agree"}, "structures_in_r²SCAN+rVV10": {"surface_cell_ang": [[12.27, 0.0], [6.14, 10.63]], "flat": {"shape": "planar", "raised_atoms": 0, "distances_between_neighbours_ang": [2.65, 2.65, 2.68, 2.68, 2.72, 2.72, 2.78], "each_atom's_nearest_in_the_slab_ang": ["C 2.18, C 2.28", "C 2.20, C 2.25", "C 2.25, C 2.29", "C 2.21, C 2.22", "C 2.15, C 2.23"], "heights_over_the_clean_slab's_highest_atom_but_H_ang": [2.37, 2.39, 2.46, 2.27, 2.31], "largest_move_of_a_slab_atom_but_H_ang": 0.35, "bader_charge_e": 0.41, "atoms'_Hirshfeld_moments_muB": [0.2, 0.2, 0.4, 0.2, 0.1], "moment_of_the_cell_muB": 1.3, "work_function_eV": 4.33, "binding_within_the_cluster_lifted_off_and_frozen_eV": 8.24, "binding_of_that_frozen_cluster_to_the_slab_eV": 2.65, "distance_to_its_periodic_image_ang": 7.0, "atoms_from_its_middle_ang": ["Pd 0.56 1.85 0.01", "Pd 1.92 -0.46 0.03", "Pd -0.85 -0.48 0.10", "Pd -2.15 1.83 -0.09", "Pd 0.52 -2.74 -0.05"], "nearest_slab_atoms_ang": ["C 0.52 -1.87 -2.02", "C 0.53 1.01 -2.01", "C 1.77 -1.14 -2.06", "C -1.96 0.99 -2.13", "C -1.94 2.43 -2.21", "C 0.52 -3.29 -2.21", "C -0.72 0.27 -2.01", "C 1.77 0.29 -2.09", "C 0.52 2.44 -2.19", "C -0.73 -1.15 -2.08", "C -3.18 3.13 -2.36", "C 1.76 -3.98 -2.33", "C -0.72 -3.98 -2.35", "C 2.99 -1.85 -2.29", "C -3.18 0.28 -2.33", "C -0.71 3.14 -2.28", "C 1.76 3.13 -2.35", "C 2.99 1.00 -2.32", "C -1.95 -1.85 -2.29", "C -4.40 2.41 -2.44", "C -4.40 0.99 -2.45"]}, "heaped": {"shape": "three-dimensional", "raised_atoms": 2, "distances_between_neighbours_ang": [2.5, 2.54, 2.61, 2.61, 2.64, 2.7, 2.7, 2.75, 2.76], "each_atom's_nearest_in_the_slab_ang": ["C 2.26, C 2.40", "C 2.26, C 2.39", "C 2.15, C 2.21", "C 4.31", "C 4.04"], "heights_over_the_clean_slab's_highest_atom_but_H_ang": [2.33, 2.33, 2.25, 4.48, 4.1], "largest_move_of_a_slab_atom_but_H_ang": 0.22, "bader_charge_e": 0.32, "atoms'_Hirshfeld_moments_muB": [0.4, 0.4, 0.1, 0.4, 0.5], "moment_of_the_cell_muB": 2.0, "work_function_eV": 4.22, "binding_within_the_cluster_lifted_off_and_frozen_eV": 9.99, "binding_of_that_frozen_cluster_to_the_slab_eV": 2.21, "distance_to_its_periodic_image_ang": 9.3, "atoms_from_its_middle_ang": ["Pd 0.28 -1.30 -0.77", "Pd -0.99 0.90 -0.77", "Pd 1.77 1.02 -0.85", "Pd 0.54 0.31 1.38", "Pd -1.60 -0.92 1.00"], "nearest_slab_atoms_ang": ["C 1.13 0.65 -2.87", "C 2.37 1.37 -2.95", "C -1.35 0.65 -2.98", "C -0.11 -1.49 -2.98", "C -0.11 1.37 -2.94", "C 1.13 -0.79 -2.95", "C -0.11 -2.91 -3.07", "C -2.58 1.36 -3.07", "C -1.35 -0.78 -3.03", "C 3.59 0.64 -3.03", "C 2.35 2.79 -3.03", "C -0.11 2.79 -3.07", "C 2.36 -1.49 -3.07", "C 3.59 -0.77 -3.09", "C 1.12 3.49 -3.08", "C -2.56 2.78 -3.11"]}}, "lone_adatom": {"binding_against_the_free_atom_eV": {"r²SCAN+rVV10": 1.51, "PBEsol": 1.54, "rev-vdW-DF2": 1.32}, "in_r²SCAN+rVV10": {"each_atom's_nearest_in_the_slab_ang": ["C 2.15, C 2.17"], "heights_over_the_clean_slab's_highest_atom_but_H_ang": [2.18], "largest_move_of_a_slab_atom_but_H_ang": 0.14, "bader_charge_e": 0.19, "atoms'_Hirshfeld_moments_muB": [0.0], "moment_of_the_cell_muB": 0.0, "work_function_eV": 3.79}}, "free_atom's_unpaired_electrons": {"r²SCAN+rVV10": 0.0, "PBEsol": 0.0, "rev-vdW-DF2": 0.0}, "bulk_metal_cohesive_energy_eV": {"r²SCAN+rVV10": 4.44, "PBEsol": 4.44, "rev-vdW-DF2": 4.02}, "clean_slab_in_r²SCAN+rVV10": {"work_function_eV": 4.27}, "other_runs": "Those of the lone adatom, the clean slab and the other references are in this pair's record of two atoms, and each smaller cluster's in its own.", "run_times": ["relaxations with a learned potential, and not DFT, 5 runs (55 atoms): 2 to 19 s each on one shared H100.", "search for a cluster's structures on the learned potential PET-MAD-S v1.6.0 (55 atoms): 349 s on 8 vCPUs (AMD EPYC).", "search for a cluster's structures on the learned potential PET-OMat-S v1.0.0 (55 atoms): 296 s on 8 vCPUs (AMD EPYC).", "r²SCAN+rVV10 points of a first look at a cluster, in the DFT code, 11 runs (55 atoms): 50 to 174 s each on 8 vCPUs (AMD EPYC, Intel Xeon).", "r²SCAN+rVV10 points of a first look at a cluster (first steps chosen on PET-MAD-S v1.6.0, corrected to them), in the DFT code, 6 runs (55 atoms): 68 to 198 s each on 8 vCPUs (AMD EPYC, Intel Xeon).", "r²SCAN+rVV10 points of a first look at a cluster (first steps chosen on PET-OMat-S v1.0.0, corrected to them), in the DFT code, 5 runs (55 atoms): 74 to 163 s each on 8 vCPUs (AMD EPYC, AMD EPYC 9755, Intel Xeon).", "r²SCAN+rVV10 points that relax a cluster (first steps chosen on PET-MAD-S v1.6.0, corrected to them), in the DFT code (55 atoms): 424 s on 8 vCPUs (Intel Xeon).", "r²SCAN+rVV10 points that relax a cluster, in the DFT code, 5 runs (55 atoms): 95 to 228 s each on 8 vCPUs (AMD EPYC, AMD EPYC 9755, Intel Xeon).", "r²SCAN+rVV10 points that relax a cluster (first steps chosen on PET-OMat-S v1.0.0, corrected to them), in the DFT code, 2 runs (55 atoms): 158 to 247 s each on 8 vCPUs (AMD EPYC 9755, Intel Xeon).", "r²SCAN+rVV10 points that relax a cluster, with the search for lower states, in the DFT code, 2 runs (55 atoms): 265 to 280 s each on 16 vCPUs (AMD EPYC, Intel Xeon).", "r²SCAN+rVV10 points that relax a cluster, with the search for lower states (first steps chosen on PET-OMat-S v1.0.0, corrected to them), in the DFT code (55 atoms): 418 s on 16 vCPUs (Intel Xeon).", "PBEsol points that relax a cluster, with the search for lower states, in the DFT code, 2 runs (55 atoms): 185 to 207 s each on 16 vCPUs (AMD EPYC).", "rev-vdW-DF2 points that relax a cluster, with the search for lower states, in the DFT code, 2 runs (55 atoms): 253 to 267 s each on 16 vCPUs (Intel Xeon).", "r²SCAN+rVV10 single points of a cluster lifted off its slab, with the search for lower states, in the DFT code, 2 runs (5 atoms): 76 to 318 s each on 8 vCPUs (AMD EPYC 9755)."]}